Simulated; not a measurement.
{"formula": "La5Ir6In11", "space_group": "Cmmm", "property": "Bader charges", "method": {"name": "r²SCAN, with Bader's analysis of the density", "program": "our DFT code", "known_error": "In our tests on over 100 crystals, our DFT code's and VASP's mean charges of an element differed by 0.01 e in the median, and by about 0.3 e at most, in perchlorates, where our DFT code's match a calculation with all the electrons."}, "notes": ["Sites are numbered by element in the order of the structure's list, and are given only where an element's atoms differ by 0.05 e or more.", "A Bader charge is not an oxidation state: in a salt it's usually smaller, and in an alloy it also counts how the atoms share the space.", "Our own script averages the atoms' charges, and gives any maximum of the density on a bond between two like atoms of a non-metal or metalloid to those atoms.", "Electrons between the atoms, as in an electride, count as an atom's unless the density has a maximum there.", "The values leave out spin–orbit coupling."], "values": {"mean_charges_e": {"La": 1.49, "Ir": -1.38, "In": 0.07}, "charges_of_unlike_sites_e": {"La1": 1.63, "La2": 1.45, "Ir1": -1.53, "Ir2": -1.3, "In1": 0.36, "In2": -0.12, "In3": 0.1, "In4": 0.33, "In5": -0.04}, "mean_basin_volumes_Å3": {"La": 22.6, "Ir": 25.0, "In": 22.5}}, "structure": {"cell": {"a": 15.119, "b": 15.08, "c": 4.477}, "sites": [["La", "2a", 0, 0, 0], ["La", "8q", 0.1329, 0.3216, 0.5], ["Ir", "4i", 0, 0.3993, 0], ["Ir", "8q", 0.0873, 0.1371, 0.5], ["In", "2c", 0.5, 0, 0.5], ["In", "4g", 0.3446, 0, 0], ["In", "4h", 0.2064, 0, 0.5], ["In", "4i", 0, 0.2196, 0], ["In", "8p", 0.1939, 0.1497, 0]], "relaxed_in": "r²SCAN", "starting_structure": "a guess, made by putting other elements into another crystal's structure, and relaxing or resizing it with learned potentials"}, "ground_state": {"method": "r²SCAN", "program": "our DFT code", "energy_above_hull_meV_per_atom": 0, "magnetic_order": "none"}, "run_times": {"this_property": ["Our DFT code, r²SCAN single point with Bader charges (22 atoms, 192 k-points): 22 s on 16 vCPUs (AMD EPYC)."]}}